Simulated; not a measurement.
{"property": "ideal shear strength", "host": "W", "host_structure": "A15", "load": "shear on (0 0 1) along [0 1 0]", "series": ["Ideal strengths of A15 W", "The ideal strength of A15 crystals in shear on (0 0 1) along [0 1 0]"], "definition": "The crystal's (0 0 1) planes, whose normal is z, are sheared evenly towards [0 1 0], which is x, with its atoms and the other five stresses relaxed. The ideal strength is the first peak of the true stress against the engineering strain, along a path that keeps the cell's periodicity and the symmetry that the load leaves. It is an upper bound for a crystal with no defects, and real ones usually fail far below it.", "method": "r²SCAN, PBEsol and RPBE each relaxed the crystal and followed its own path, in VASP 6.6.1 (a patched build), in a cell of 8 atoms with 686 k-points and Methfessel–Paxton smearing of 0.2 eV. All values are from plane waves to 600 eV and the PAW dataset W_sv_GW. Stresses were corrected for the basis's Pulay stress. An optimiser of ours relaxed whatever the load's symmetry leaves free, until what was left should change the stress by about 1% or 0.02 GPa, though a point, even the peak, can be some 6% high where the crystal is about to give way. The highest point was then nudged, within that symmetry, and relaxed again more tightly. A fall of under 2% or 0.12 GPa isn't counted as a peak. The peak is the highest calculated point, so its strain can be off by half a step, and its stress can be about 2% low. The runs had no spin, and at the highest stress a start from parallel moments found no lower state. r²SCAN's path was tested near its highest stress, and further back if it was unstable there. The test took the phonons by finite displacements (Phonopy), at the 2 wavevectors of a supercell of 16 atoms with 160 k-points, and long waves in every direction from the elastic constants under that stress. It misses instabilities at other wavevectors, and any that has healed by that strain. Wavevectors are in the conventional cell's reciprocal vectors. There is no spin–orbit coupling, zero-point motion or temperature.", "known_errors": "On the cases calculated so far, the main method missed its check against published measurements, most of them taken from abstracts or at second hand: a crystal's lowest limit in shear differed from the stress at an indenter's first pop-in by 38% (1.9 GPa) at the median of 22 crystals, and was the higher in 12, and the order was right in 83% of the pairs whose measurements differ by over 30%. In a sample of cases, a finer k-mesh with less smearing moved most peaks by under 1%, but several metals' by up to 7%. Where a curve pauses, the mesh can also decide whether that pause counts as the first peak, and so change the value severalfold. Single points in a second code, our DFT code, on the same structures gave most peak stresses within 2%, and all over 1 GPa within 6%. A metal's first slope is less certain than its peak. ", "peak_stress_GPa": {"r2SCAN": 23.8, "PBEsol": 22.9, "RPBE": 21.3}, "agreement": "The methods span 2.5 GPa, or 11% of their mean size.", "strain_at_the_peak_percent": {"r2SCAN": 28.0, "PBEsol": 35.0, "RPBE": 28.0}, "how_the_path_ends": {"r2SCAN, PBEsol and RPBE": "The stress passes through a smooth peak."}, "earlier_instability": "In r²SCAN no tested phonon or long wave is clearly unstable at a strain of 24.5%, where the stress is 97% of its highest.", "peak_stress_over_modulus_under_this_load_r2SCAN": 0.22, "unstrained_crystal": {"space_group": "Pm-3n (223)", "conventional_cell_to_which_the_indices_refer": {"r2SCAN": {"a_ang": 5.051}, "PBEsol": {"a_ang": 5.032}, "RPBE": {"a_ang": 5.098}}, "modulus_under_this_load_from_the_elastic_constants_r2SCAN_GPa": 108, "the_same_from_a_parabola_through_the_path's_first_three_points_r2SCAN_GPa": 108, "structure_r2SCAN": {"cell_ang": [[0.0, -5.051, 0.0], [5.051, 0.0, 0.0], [0.0, 0.0, 5.051]], "atoms_ang": ["W 0.000 0.000 0.000", "W 2.525 -2.525 2.525", "W 0.000 -1.263 2.525", "W 0.000 -3.788 2.525", "W 1.263 -2.525 0.000", "W 3.788 -2.525 0.000", "W 2.525 0.000 1.263", "W 2.525 0.000 3.788"]}}, "path_r2SCAN": {"columns": ["strain_percent", "stress_GPa", "energy_meV_per_atom", "volume_change_percent", "strain_along_z_percent", "the_W–W_bond_that_stretches_most_ang"], "rows": ["0.0 | 0.0 | 0.0 | 0.0 | 0.0 | 2.823", "1.4 | 1.51 | 1.1 | 0.0 | 0.0 | 2.841", "3.5 | 3.77 | 6.6 | 0.0 | 0.0 | 2.868", "7.0 | 7.48 | 26.4 | 0.1 | 0.1 | 2.915", "10.5 | 11.3 | 59.3 | 0.3 | 0.2 | 2.963", "14.0 | 15.1 | 105.5 | 0.5 | 0.4 | 3.012", "17.5 | 18.5 | 164.1 | 0.8 | 0.6 | 3.063", "21.0 | 21.2 | 233.3 | 1.1 | 0.9 | 3.113", "24.5 | 23.2 | 310.4 | 1.5 | 1.2 | 3.161", "28.0 | 23.8 | 391.3 | 1.9 | 1.3 | 3.204", "31.5 | 23.6 | 472.3 | 2.3 | 1.5 | 3.247", "35.0 | 23.5 | 552.4 | 2.8 | 1.6 | 3.294", "38.5 | 23.2 | 631.4 | 3.3 | 1.8 | 3.345"]}, "tests_of_stability_r2SCAN": {"columns": ["strain_percent", "lowest_phonon", "stiffness_of_the_softest_long_wave_GPa"], "rows": ["24.5 | 0.47 THz at Γ | 29.5"]}, "path_PBEsol_strain_percent_and_stress_GPa": "0.0 0.0; 1.4 1.44; 3.5 3.64; 7.0 7.34; 10.5 11.0; 14.0 14.6; 17.5 17.8; 21.0 20.4; 24.5 22.2; 28.0 22.6; 31.5 22.8; 35.0 22.9; 38.5 22.7; 42.0 22.2", "path_RPBE_strain_percent_and_stress_GPa": "0.0 0.0; 1.4 1.37; 3.5 3.44; 7.0 6.88; 10.5 10.3; 14.0 13.7; 17.5 16.7; 21.0 19.2; 24.5 20.8; 28.0 21.3; 31.5 21.2; 35.0 21.2; 38.5 20.9; 42.0 20.3", "at_the_highest_stress_r2SCAN": {"space_group": "P2/m (10)", "stresses_xx_yy_zz_yz_xz_xy_GPa_tension_positive": [-0.01, -0.01, -0.01, 0.0, 23.8, 0.0], "bonds_in_the_cell_with_their_lengths_unstrained_and_here_ang": ["2 W–W: 2.82 to 3.20", "2 W–W: 2.82 to 3.15", "1 W–W: 2.53 to 2.67", "1 W–W: 2.53 to 2.64", "4 W–W: 2.82 to 2.93", "1 W–W: 2.53 to 2.58", "4 W–W: 2.82 to 2.85", "3 more sets", "2 W–W: 2.53 to 2.50", "2 W–W: 2.82 to 2.66", "2 W–W: 2.82 to 2.59"], "new_neighbours_ang": ["4 W–W: 2.81", "4 W–W: 2.87"], "structure": {"cell_ang": [[0.0, -5.0, 0.0], [5.129, 0.0, 0.0], [1.414, 0.0, 5.118]], "atoms_ang": ["W 0.000 0.000 0.000", "W 3.272 -2.500 2.559", "W 0.707 -1.251 2.559", "W 0.707 -3.749 2.559", "W 1.291 -2.500 0.040", "W 3.838 -2.500 -0.040", "W 2.881 0.000 1.282", "W 3.662 0.000 3.836"]}}, "run_times": ["r²SCAN relaxation of the crystal, in VASP (8 atoms): 375 s on 32 vCPUs (AMD EPYC).", "r²SCAN relaxations along the path, in VASP, 3 runs (8 atoms): 561 to 1,284 s each on 32 vCPUs (AMD EPYC).", "r²SCAN single point at the peak, and a trial of moments, in VASP (8 atoms): 459 s on 32 vCPUs (AMD EPYC).", "r²SCAN phonons and stiffness of the unstrained crystal, in VASP (32 atoms): 2,871 s on 32 vCPUs (AMD EPYC).", "r²SCAN phonons and stiffness of the strained crystal, in VASP (16 atoms): 7,081 s on 32 vCPUs (AMD EPYC).", "PBEsol relaxation of the crystal, in VASP (8 atoms): 59 s on 32 vCPUs (AMD EPYC).", "PBEsol relaxations along the path, in VASP, 2 runs (8 atoms): 431 to 1,248 s each on 32 vCPUs (AMD EPYC).", "RPBE relaxation of the crystal, in VASP (8 atoms): 53 s on 32 vCPUs (AMD EPYC).", "RPBE relaxations along the path, in VASP, 2 runs (8 atoms): 905 to 1,265 s each on 32 vCPUs (AMD EPYC)."]}